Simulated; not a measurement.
{"series": "Single impacts of Ar at 50 eV on Si(100), at 30° from the normal, aimed at point 2 of an evenly scattered sequence", "what_changes": "the surface's ending or coverage, and with it the atoms at the aim", "about": "These values are gathered from the members' own records, and the series may have further members that aren't given here. A pair of members is compared in the methods that have both. The methods disagree on it if two put it in opposite orders, each by more than any stated margin, and it's otherwise too close to tell if one is within that margin. Signs are counted likewise. A percentage is null where the mean size is within the margin. Agreement between methods doesn't show that they're right.", "quantities": [{"quantity": "the share of its energy that the projectile takes away, in %", "methods_and_checks": ["Each value is from one trajectory of a neutral atom into a slab at rest, by Born–Oppenheimer dynamics in VASP in the functional that is named. It hasn't been checked against measurements. The periodic cells are small, which can change what leaves and the damage. Such cells were tested against much larger ones with Ar, on a learned potential. Where either cell lost an atom off its top, both lost as many in about 70%. The counts of broken bonds differed by 28% of their mean. Bonds are judged by distance."], "members": [{"member": "Si(100)-(2×1), with one Br on each dimer atom", "note": "In r²SCAN: The Ar hasn't left by the end, when it's 3.7 Å beneath the host's top, with 0.2 eV of kinetic energy. Nothing leaves within 564 fs. The impact reaches the slab's back, so the slab wasn't relaxed. Its own record lists a doubt.", "r²SCAN": 0.0}, {"member": "Si(100)-(2×1), with one Cl on each dimer atom", "note": "In r²SCAN: The Ar is reflected, and keeps 2.14 eV (4.3% of its energy). Nothing else leaves within 502 fs. Its own record lists a doubt.", "r²SCAN": 4.3}, {"member": "Si(100)-(2×1), with one F on each dimer atom", "note": "In r²SCAN: The Ar is reflected, and keeps 2.06 eV (4.1% of its energy). Nothing else leaves within 580 fs. Once relaxed, atoms of the slab that have moved by over 1 Å: 4 Si and 4 F (the deepest began 1.2 Å beneath the host's top), of which 2 took a like atom's place (1 with no change of bonds, as when a group turns). The furthest move is 4.38 Å. Bonds between its remaining atoms that are broken: 7 Si–Si and 2 Si–F. New ones: 6 Si–Si and 2 Si–F (1.60 to 2.64 Å). Its own record lists a doubt.", "r²SCAN": 4.1}, {"member": "Si(100)-(2×1), with one H on each dimer atom", "note": "In r²SCAN: The Ar is reflected, and keeps 1.50 eV (3.0% of its energy). Nothing else leaves within 394 fs. Once relaxed, atoms of the slab that have moved by over 1 Å: 2 Si and 4 H (the deepest began 1.2 Å beneath the host's top), of which 1 took a like atom's place. The furthest move is 5.89 Å. Bonds between its remaining atoms that are broken: 4 Si–Si and 3 Si–H. New ones: 5 Si–Si and 4 Si–H (1.50 to 2.63 Å). Its own record lists a doubt.", "r²SCAN": 3.0}, {"member": "bare Si(100), with buckled dimers (p(2×2))", "note": "In r²SCAN: The Ar is reflected, and keeps 6.80 eV (13.6% of its energy). Nothing else leaves within 397 fs. The impact reaches the slab's back, so the slab wasn't relaxed. Its own record lists a doubt.", "r²SCAN": 13.6}, {"member": "bare Si(100), with buckled dimers (p(2×2)), after adding 13.5 F per nm²", "note": "In r²SCAN: The Ar is reflected, and keeps 2.47 eV (4.9% of its energy). Knocked off the top: SiF₂. Once relaxed, atoms of the slab that have moved by over 1 Å: 2 Si and 9 F (the deepest began 1.0 Å beneath the host's top), of which 3 took a like atom's place (2 with no change of bonds, as when a group turns). The furthest move is 5.17 Å. Bonds between its remaining atoms that are broken: 4 Si–Si and 3 Si–F. New ones: 4 Si–F and 3 Si–Si (1.59 to 2.46 Å). Its own record lists a doubt.", "r²SCAN": 4.9}]}, {"quantity": "the projectile's greatest depth beneath the top layer of Si atoms, in Å", "methods_and_checks": ["Each value is from one trajectory of a neutral atom into a slab at rest, by Born–Oppenheimer dynamics in VASP in the functional that is named. It hasn't been checked against measurements. That layer's height is the one above which the slab at rest has about one such atom per 30 Å²."], "members": [{"member": "Si(100)-(2×1), with one Br on each dimer atom", "note": "Its highest Si, which is bonded to 3 Si and 1 Br, lies 0.0 Å above that layer, and its highest atom of any kind 2.1 Å. Its own record lists a doubt.", "r²SCAN": 4.78}, {"member": "Si(100)-(2×1), with one Cl on each dimer atom", "note": "Its highest Si, which is bonded to 3 Si and 1 Cl, lies 0.0 Å above that layer, and its highest atom of any kind 1.9 Å. Its own record lists a doubt.", "r²SCAN": -0.99}, {"member": "Si(100)-(2×1), with one F on each dimer atom", "note": "Its highest Si, which is bonded to 3 Si and 1 F, lies 0.0 Å above that layer, and its highest atom of any kind 1.5 Å. Its own record lists a doubt.", "r²SCAN": 0.9}, {"member": "Si(100)-(2×1), with one H on each dimer atom", "note": "Its highest Si, which is bonded to 3 Si and 1 H, lies 0.0 Å above that layer, and its highest atom of any kind 1.4 Å. Its own record lists a doubt.", "r²SCAN": 1.76}, {"member": "bare Si(100), with buckled dimers (p(2×2))", "note": "Its highest Si, which is bonded to 3 Si, lies 0.0 Å above that layer, and its highest atom of any kind 0.0 Å. Its own record lists a doubt.", "r²SCAN": -0.05}, {"member": "bare Si(100), with buckled dimers (p(2×2)), after adding 13.5 F per nm²", "note": "Its highest Si, which is bonded to 2 Si and 2 F, lies 0.2 Å above that layer, and its highest atom of any kind 1.2 Å. Its own record lists a doubt.", "r²SCAN": 1.49}]}, {"quantity": "the greatest kinetic energy of any of the slab's atoms, in eV", "methods_and_checks": ["Each value is from one trajectory of a neutral atom into a slab at rest, by Born–Oppenheimer dynamics in VASP in the functional that is named. It hasn't been checked against measurements."], "members": [{"member": "Si(100)-(2×1), with one Br on each dimer atom", "note": "Its own record lists a doubt.", "r²SCAN": 23.2}, {"member": "Si(100)-(2×1), with one Cl on each dimer atom", "note": "Its own record lists a doubt.", "r²SCAN": 19.43}, {"member": "Si(100)-(2×1), with one F on each dimer atom", "note": "Its own record lists a doubt.", "r²SCAN": 12.0}, {"member": "Si(100)-(2×1), with one H on each dimer atom", "note": "Its own record lists a doubt.", "r²SCAN": 11.96}, {"member": "bare Si(100), with buckled dimers (p(2×2))", "note": "Its own record lists a doubt.", "r²SCAN": 34.21}, {"member": "bare Si(100), with buckled dimers (p(2×2)), after adding 13.5 F per nm²", "note": "Its own record lists a doubt.", "r²SCAN": 14.94}]}, {"quantity": "the potential energy at the step with the greatest force on the projectile, in eV", "methods_and_checks": ["Single points in VASP on structures from one r²SCAN trajectory for each member, counted from the slab at rest and the projectile far away. All the methods share those structures, and what an impact leaves is partly chance, so their agreement doesn't make a jump between members a trend. No such energy has been checked against a measurement."], "members": [{"member": "Si(100)-(2×1), with one Br on each dimer atom", "note": "Its own record lists a doubt.", "r²SCAN": 23.24, "r²SCAN+rVV10": 23.03, "PBEsol": 21.97, "RPBE": 23.82, "HSE06": 23.41}, {"member": "Si(100)-(2×1), with one Cl on each dimer atom", "note": "Its own record lists a doubt.", "r²SCAN": 12.44, "r²SCAN+rVV10": 12.32, "PBEsol": 11.63, "RPBE": 12.49}, {"member": "Si(100)-(2×1), with one F on each dimer atom", "note": "Its own record lists a doubt.", "r²SCAN": 15.76, "r²SCAN+rVV10": 15.59, "PBEsol": 14.89, "RPBE": 16.1, "HSE06": 15.9}, {"member": "Si(100)-(2×1), with one H on each dimer atom", "note": "Its own record lists a doubt.", "r²SCAN": 21.01, "r²SCAN+rVV10": 20.81, "PBEsol": 19.71, "RPBE": 21.41}, {"member": "bare Si(100), with buckled dimers (p(2×2))", "note": "Its own record lists a doubt.", "r²SCAN": 20.62, "r²SCAN+rVV10": 20.49, "PBEsol": 20.07, "RPBE": 21.21, "HSE06": 20.65}, {"member": "bare Si(100), with buckled dimers (p(2×2)), after adding 13.5 F per nm²", "note": "Its own record lists a doubt.", "r²SCAN": 22.09, "r²SCAN+rVV10": 21.9, "PBEsol": 21.12, "RPBE": 22.7}], "agreement": {"margin": 0.2, "all methods": {"on_each_member's_sign": {"agree": 6, "disagree": 0}, "on_each_pair's_order": {"agree": 14, "disagree": 1}}, "r²SCAN+rVV10 against r²SCAN": {"on_each_member's_sign": {"agree": 6, "disagree": 0}, "on_each_pair's_order": {"agree": 15, "disagree": 0}, "mean_difference": -0.17, "mean_absolute_difference_as_percent_of_the_mean_size": 0.9, "mean_absolute_difference_in_changes_between_members_as_percent_of_their_mean_size": 0.9}, "PBEsol against r²SCAN": {"on_each_member's_sign": {"agree": 6, "disagree": 0}, "on_each_pair's_order": {"agree": 14, "disagree": 1}, "mean_difference": -0.962, "mean_absolute_difference_as_percent_of_the_mean_size": 5.0, "mean_absolute_difference_in_changes_between_members_as_percent_of_their_mean_size": 7.1}, "RPBE against r²SCAN": {"on_each_member's_sign": {"agree": 6, "disagree": 0}, "on_each_pair's_order": {"agree": 14, "disagree": 0, "too_close_to_tell": 1}, "mean_difference": 0.428, "mean_absolute_difference_as_percent_of_the_mean_size": 2.2, "mean_absolute_difference_in_changes_between_members_as_percent_of_their_mean_size": 5.1}, "HSE06 against r²SCAN": {"on_each_member's_sign": {"agree": 3, "disagree": 0}, "on_each_pair's_order": {"agree": 3, "disagree": 0}, "mean_difference": 0.113, "mean_absolute_difference_as_percent_of_the_mean_size": 0.6, "mean_absolute_difference_in_changes_between_members_as_percent_of_their_mean_size": 1.9}}}, {"quantity": "the lasting energy of the relaxed slab and of all that left it, in eV", "methods_and_checks": ["Single points in VASP on structures from one r²SCAN trajectory for each member, counted from the slab at rest and the projectile far away. All the methods share those structures, and what an impact leaves is partly chance, so their agreement doesn't make a jump between members a trend. No such energy has been checked against a measurement. The periodic cells are small, which can change what leaves and the damage. Such cells were tested against much larger ones with Ar, on a learned potential. Where either cell lost an atom off its top, both lost as many in about 70%. The counts of broken bonds differed by 28% of their mean. Bonds are judged by distance."], "members": [{"member": "Si(100)-(2×1), with one Br on each dimer atom", "note": "The impact reaches the slab's back, so the slab wasn't relaxed. Its own record lists a doubt."}, {"member": "Si(100)-(2×1), with one Cl on each dimer atom", "note": "It's left out, since recoils collided across the periodic cell's side. Its own record lists a doubt."}, {"member": "Si(100)-(2×1), with one F on each dimer atom", "note": "One k-point couples the damage to its periodic images, so each method's value includes +0.51 eV, by which a shifted 2×2 mesh changes r²SCAN's on the same structures. Its own record lists a doubt.", "r²SCAN": 7.84, "r²SCAN+rVV10": 7.76, "PBEsol": 7.14, "RPBE": 7.34}, {"member": "Si(100)-(2×1), with one H on each dimer atom", "note": "One k-point couples the damage to its periodic images, so each method's value includes +0.40 eV, by which a shifted 2×2 mesh changes r²SCAN's on the same structures. Its own record lists a doubt.", "r²SCAN": 7.69, "r²SCAN+rVV10": 7.58, "PBEsol": 6.43, "RPBE": 7.22}, {"member": "bare Si(100), with buckled dimers (p(2×2))", "note": "The impact reaches the slab's back, so the slab wasn't relaxed. Its own record lists a doubt."}, {"member": "bare Si(100), with buckled dimers (p(2×2)), after adding 13.5 F per nm²", "note": "One k-point couples the damage to its periodic images, so each method's value includes +0.13 eV, by which a shifted 2×2 mesh changes r²SCAN's on the same structures. Its own record lists a doubt.", "r²SCAN": 5.59, "r²SCAN+rVV10": 5.83, "PBEsol": 5.24, "RPBE": 4.83}], "agreement": {"margin": 0.3, "all methods": {"on_each_member's_sign": {"agree": 3, "disagree": 0}, "on_each_pair's_order": {"agree": 2, "disagree": 0, "too_close_to_tell": 1}}, "r²SCAN+rVV10 against r²SCAN": {"on_each_member's_sign": {"agree": 3, "disagree": 0}, "on_each_pair's_order": {"agree": 2, "disagree": 0, "too_close_to_tell": 1}, "mean_difference": 0.0167, "mean_absolute_difference_as_percent_of_the_mean_size": 2.0, "mean_absolute_difference_in_changes_between_members_as_percent_of_their_mean_size": 15.6}, "PBEsol against r²SCAN": {"on_each_member's_sign": {"agree": 3, "disagree": 0}, "on_each_pair's_order": {"agree": 2, "disagree": 0, "too_close_to_tell": 1}, "mean_difference": -0.77, "mean_absolute_difference_as_percent_of_the_mean_size": 10.9, "mean_absolute_difference_in_changes_between_members_as_percent_of_their_mean_size": 40.4}, "RPBE against r²SCAN": {"on_each_member's_sign": {"agree": 3, "disagree": 0}, "on_each_pair's_order": {"agree": 2, "disagree": 0, "too_close_to_tell": 1}, "mean_difference": -0.577, "mean_absolute_difference_as_percent_of_the_mean_size": 8.2, "mean_absolute_difference_in_changes_between_members_as_percent_of_their_mean_size": 12.9}}}]}